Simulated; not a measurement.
{"material": "C2/m Ga₂O₃(100) on Pnma Ba₅P₄(010)", "family": "junctions of semiconductors and insulators", "design": {"substrate": "Ba5P4", "film": "Ga2O3", "fit": 1}, "method": "Our DFT code. r²SCAN+rVV10 with PAW at 480 eV and a dipole correction, on two stoichiometric slabs that meet at one interface, in vacuum. A metal's slab is about 12 Å thick, and another's about 18 to 22 Å, or less in the densest crystals. The learned potential PET-MAD, with D3, thins the strained film, relaxes each slab's far face, and searches the placings of a few stored endings. It moves a magnetic metal, and some other magnets, only as a whole, and those thin as a usual metal does. For up to three pairs of endings, DFT then relaxes up to 6 Å on each side of the interface, with the rest of the film rigid, and the same atoms of each slab alone. The values are those of the pair with the highest work of separation less the cost of its two cuts, which is the potential's less what the bare slabs gain in DFT. Band edges are the unstrained bulk crystals' in HSE06, plus spin–orbit shifts from r²SCAN in VASP where an element is as heavy as Cu (in a magnet, only with Se, Br, Te or I). They are lined up by the atoms' potentials in each slab's middle, and followed to the interface along any field there. Where a metal's carriers enter r²SCAN's own bands, they are read just behind the relaxed atoms. The crystals were relaxed once beforehand in VASP's r²SCAN+rVV10, and PET-MAD ranked their faces.", "check_against_measurements": {"summary": "The valence offsets were compared with published measurements on 103 pairs, whatever face was measured, and the conduction offsets on 40, many of them derived from measured gaps. They were 0.91 and 0.93 eV off (root mean square). Half of the valence offsets were within 0.38 eV, but 19 missed by over 1 eV, and the worst by 3.9 eV. Sorted afterwards, those with a face that is said to be made neutral by a partly filled plane, or with a warning of a field, did no better than predicting no change, and those with a gap of over 6 eV were about 1.2 eV off. The work and the dipole are unchecked. About a fifth of the library was added after this comparison: most of its magnets, ordered alloys and semimetals, every crystal of over 24 atoms, and those with Pr, Nd or a noble gas.", "properties": {"valence offset": {"bar": "missed, with a mean error in a change of 0.92 eV, against a bar of 0.35 and 1.76 for predicting no change", "least_change_taken_as_resolved": "0.95 eV"}, "conduction offset": {"bar": "missed, with a mean error in a change of 0.70 eV, against a bar of 0.35 and 1.42 for predicting no change", "least_change_taken_as_resolved": "0.95 eV"}}}, "known_limit": "Our DFT code often warns that a k-mesh, which is shifted off Γ, lacks the crystal's symmetry. For 107 bulk crystals with that warning, the HSE06 gaps were within 0.1 eV of VASP's. Its effect on the slabs is untested.", "no_result": "The band edges of bulk Ba₅P₄ couldn't be calculated, so no DFT was run on the interface. The electrons did not reach self-consistency.", "run_times": ["structure search with the learned potential PET-MAD and D3 (214 atoms): 470 s on 16 vCPUs (AMD EPYC).", "r²SCAN+rVV10 potentials and edges of a bulk crystal in our DFT code, 2 runs (10 to 36 atoms): 6 to 35 s each on 16 vCPUs (AMD EPYC, Intel Xeon).", "HSE06 band edges of a bulk crystal in our DFT code (36 atoms): 22 s on 60 vCPUs (AMD EPYC).", "HSE06 band edges of a bulk crystal in our DFT code (10 atoms): 10 s on 16 vCPUs (AMD EPYC)."]}